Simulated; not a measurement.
{"formula": "Nb15Mo", "space_group": "Cmmm", "property": "Bader charges", "method": {"name": "r²SCAN, with Bader's analysis of the density", "program": "our DFT code", "known_error": "In our tests on over 100 crystals, our DFT code's and VASP's mean charges of an element differed by 0.01 e in the median, and by about 0.3 e at most, in perchlorates, where our DFT code's match a calculation with all the electrons."}, "notes": ["Sites are numbered by element in the order of the structure's list, and are given only where an element's atoms differ by 0.05 e or more.", "A Bader charge is not an oxidation state: in a salt it's usually smaller, and in an alloy it also counts how the atoms share the space.", "Our own script averages the atoms' charges, and gives any maximum of the density on a bond between two like atoms of a non-metal or metalloid to those atoms.", "Electrons between the atoms, as in an electride, count as an atom's unless the density has a maximum there."], "structure": {"cell": {"a": 6.582, "b": 9.315, "c": 9.313}, "sites": [["Nb", "2a", 0, 0, 0], ["Nb", "2b", 0.5, 0, 0], ["Nb", "2c", 0.5, 0, 0.5], ["Nb", "4e", 0.25, 0.25, 0], ["Nb", "4f", 0.25, 0.25, 0.5], ["Nb", "8n", 0, 0.2511, 0.2486], ["Nb", "8o", 0.2463, 0, 0.2564], ["Mo", "2d", 0, 0, 0.5]], "relaxed_in": "r²SCAN", "starting_structure": "a guess, made by putting other elements into another crystal's structure, and relaxing or resizing it with learned potentials"}, "values": {"mean_charges_e": {"Nb": 0.05, "Mo": -0.75}, "charges_of_unlike_sites_e": {"Nb1": 0.02, "Nb2": 0.01, "Nb3": 0.03, "Nb4": -0.02, "Nb5": 0.17, "Nb6": 0.02, "Nb7": 0.08}, "mean_basin_volumes_Å3": {"Nb": 17.7, "Mo": 19.7}}, "ground_state": {"method": "r²SCAN", "program": "our DFT code", "energy_above_hull_meV_per_atom": 6, "magnetic_order": "none"}, "run_times": {"this_property": ["Our DFT code, r²SCAN single point with Bader charges (16 atoms, 800 k-points): 29 s on 16 vCPUs (AMD EPYC)."]}}